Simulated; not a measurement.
{"material": "Cc Cu₂SiSe₃(010) on Ia-3 Gd₂O₃(110)", "family": "junctions of semiconductors and insulators", "design": {"substrate": "Gd2O3", "film": "Cu2SiSe3", "fit": 1}, "method": "One abrupt interface between two stoichiometric slabs in vacuum, at 0 K, with the film strained to the substrate. Indices are on the axes of each space group's standard setting. Each crystal was relaxed beforehand in r²SCAN+rVV10 in VASP. The learned potential PET-MAD ranked its faces and endings, and with D3 chose the arrangement, and but for magnetic metals and some other magnets set the film's thinning and inner displacements and each slab's far face, which DFT holds as they are. r²SCAN+rVV10 in our DFT code (PAW, 480 eV, dipole correction) relaxed up to 6 Å on each side of the interface, and the same atoms of each slab alone, for up to three pairs of endings. The values are those of the pair with the highest work of separation less the cost of its two cuts, which is the potential's less what the bare slabs gain in DFT. Band edges are those of the unstrained bulk crystals in HSE06, plus any spin–orbit shift from r²SCAN in VASP, lined up by the atoms' potentials in each slab's middle, and followed to the interface along any field there.", "check_against_measurements": {"summary": "The valence offsets were compared with published measurements on 103 pairs, whatever face was measured, and the conduction offsets on 40, many of them derived from measured gaps. They were 0.91 and 0.93 eV off (root mean square). Half of the valence offsets were within 0.38 eV, but 19 missed by over 1 eV, and the worst by 3.9 eV. Sorted afterwards, those with a face that is said to be made neutral by a partly filled plane, or with a warning of a field, did no better than predicting no change, and those with a gap of over 6 eV were about 1.2 eV off. The work and the dipole are unchecked. About a fifth of the library was added after this comparison: most of its magnets, ordered alloys and semimetals, every crystal of over 24 atoms, and those with Pr, Nd or a noble gas.", "properties": {"valence offset": {"bar": "missed, with a mean error in a change of 0.92 eV, against a bar of 0.35 and 1.76 for predicting no change", "least_change_taken_as_resolved": "0.95 eV"}, "conduction offset": {"bar": "missed, with a mean error in a change of 0.70 eV, against a bar of 0.35 and 1.42 for predicting no change", "least_change_taken_as_resolved": "0.95 eV"}}}, "known_limit": "Where our DFT code holds a lanthanide's 4f shell in the core, it uses pslibrary's PAW files with an added f projector. That projector was set by agreement with VASP, so a repeat in VASP isn't wholly independent. Our DFT code often warns that a k-mesh, which is shifted off Γ, lacks the crystal's symmetry. For 107 bulk crystals with that warning, the HSE06 gaps were within 0.1 eV of VASP's. Its effect on the slabs is untested.", "warnings": ["The 4f electrons of Gd are held in the core, as for a trivalent atom, by pslibrary's PAW files with an added f projector that was set by agreement with VASP.", "Only those faces of Gd₂O₃ that have small cells were tried, so it may have one of lower energy.", "Nothing tests how far the two crystals would react in time, or whether this interface could be grown. Other faces, endings or oxygen contents can give very different values."], "substrate": {"formula": "Gd2O3", "space_group": "Ia-3", "lattice_lengths_A": [10.717, 10.717, 10.717], "face": "(110)", "cells_in_the_ending": 1, "outer_planes_before_relaxing": "Gd₃O₃, GdO₃ at 0.4 Å, GdO₃ at 1.9 Å, Gd₃O₂ at 2.2 Å", "on_the_relaxed_bare_face": "each element's outermost atom lies at a depth of 0.0 Å for O and 0.0 Å for Gd", "hse06_gap_eV": 5.39, "r2scan_rvv10_gap_without_spin_orbit_coupling_eV": 4.34, "spin_orbit_coupling_included": true, "bare_ionisation_energy_eV": 5.69, "bare_electron_affinity_eV": 0.3}, "film": {"formula": "Cu2SiSe3", "space_group": "Cc", "lattice_lengths_A": [6.653, 11.686, 6.659], "face": "(010)", "cells_in_the_ending": 1, "outer_planes_before_relaxing": "CuSiSe₂, Cu₂Se₂ at 2.0 Å", "on_the_relaxed_bare_face": "each element's outermost atom lies at a depth of 0.0 Å for Se, 1.1 Å for Si and 1.1 Å for Cu", "note": "The lattice lengths are the unstrained crystal's, and the bare levels the strained film's.", "hse06_gap_eV": 1.41, "r2scan_rvv10_gap_without_spin_orbit_coupling_eV": 0.71, "spin_orbit_coupling_included": true, "bare_ionisation_energy_eV": 5.55, "bare_electron_affinity_eV": 4.14}, "fit": "4 cells of Cu₂SiSe₃(010) on 2 of Gd₂O₃(110), with [10-1] along [001], in 162.4 Å² and 392 atoms; the film is strained by −0.8% and −2.6% in the plane and +1.3% along its normal", "values": {"valence_offset_eV": 3.14, "conduction_offset_eV": -0.84, "work_of_separation_J_per_m2": 1.57, "shortest_distance_across_A": 1.65, "interface_dipole_eV": 3.01, "alignment": "straddling (type I), with the lower conduction edge in Cu₂SiSe₃ and the higher valence edge in Cu₂SiSe₃"}, "standard_errors": {}, "definitions": {"valence_offset_eV": "The film's valence edge less the substrate's.", "conduction_offset_eV": "The film's conduction edge less the substrate's.", "work_of_separation_J_per_m2": "The energy to part the interface into two relaxed slabs, with the film still strained.", "shortest_distance_across_A": "The shortest distance between an atom of the substrate and one of the film.", "interface_dipole_eV": "How far joining raises the film's levels against the substrate's, from where a common vacuum level puts them."}, "search": ["the learned potential PET-MAD, with D3's dispersion, relaxed 64 placings of 2 pairs of endings, and has a work of separation of 1.65 J/m² for this one", "Gd₂O₃ ends, before relaxing and in one cell of its face, in Gd₃O₃, GdO₃ at 0.4 Å, GdO₃ at 1.9 Å, Gd₃O₂ at 2.2 Å", "Cu₂SiSe₃ ends, before relaxing and in one cell of its face, in CuSiSe₂, Cu₂Se₂ at 2.0 Å", "the potential has no spin, and was given Y in place of Gd"], "other_endings": ["in the same DFT with Gd₂O₃ ending in GdO₃, Gd₃O₂ at 0.4 Å, O at 0.6 Å, Gd₃O₃ at 2.1 Å, which ranks 0.07 J/m² behind: valence offset +2.22 eV, conduction offset −1.76 eV, dipole +1.87 eV and work of separation 1.50 J/m², with a bare ionisation energy of 5.90 eV for Gd₂O₃ and Si–O nearest across (its joined cell's furthest atom, of Cu, moved 0.71 Å; less sure, for next to no gap in the joined cell)"], "bonding": "shortest distance across 1.65 Å (Si–O, the film's atom first); contacts within 1.17 times their covalent radii and 0.7 Å of both atoms' shortest: Si–O 2.5 per nm² at 1.65–1.69 Å, Cu–O 2.5 per nm² at 1.96–2.09 Å, Se–Gd 6.2 per nm² at 2.78–3.52 Å", "structure": {"cell_A": [[6.187, 8.75, 0.0], [-12.375, 8.75, 0.0], [0.0, 0.0, 56.0]], "symbols": "O Gd O O Gd Gd O O Gd O Gd O O O Gd Gd O O O Gd O Gd O O Gd Gd O O Gd O Gd O O O Gd Gd O O O Gd O Gd O O Gd Gd O O Gd O Gd O O O Gd Gd O O O Gd O Gd O O Gd Gd O O Gd O Gd O O O Gd Gd O O O Gd O Gd O O Gd Gd O O Gd O Gd O O O Gd Gd O O O Gd O Gd O O Gd Gd O O Gd O Gd O O O Gd Gd O O O Gd O Gd O O Gd Gd O O Gd O Gd O O O Gd Gd O O O Gd O Gd O O Gd Gd O O Gd O Gd O O O Gd Gd O O O Gd O Gd O O Gd Gd O O Gd O Gd O O O Gd Gd O O O Gd O Gd O O Gd Gd O O Gd O Gd O O O Gd Gd O O O Gd Se Se Si Cu Se Cu Cu Se Cu Si Se Se Se Se Si Cu Se Cu Cu Se Cu Si Se Se Se Se Si Cu Se Cu Cu Se Cu Si Se Se Se Se Si Cu Se Cu Cu Se Cu Si Se Se Se Se Si Cu Se Cu Cu Se Cu Si Se Se Se Se Si Cu Se Cu Cu Se Cu Si Se Se Se Se Si Cu Se Cu Cu Se Cu Si Se Se Se Se Si Cu Se Cu Cu Se Cu Si Se Se Se Se Si Cu Se Cu Cu Se Cu Si Se Se Se Se Si Cu Se Cu Cu Se Cu Si Se Se Se Se Si Cu Se Cu Cu Se Cu Si Se Se Se Se Si Cu Se Cu Cu Se Cu Si Se Se Se Se Si Cu Se Cu Cu Se Cu Si Se Se Se Se Si Cu Se Cu Cu Se Cu Si Se Se Se Se Si Cu Se Cu Cu Se Cu Si Se Se Se Se Si Cu Se Cu Cu Se Cu Si Se Se", "substrate_atoms": 200, "positions_from_the_learned_potential_A": [[0.88, 4.3, 7.52], [-8.03, 8.96, 7.72], [-8.52, 11.08, 7.59], [-5.66, 14.73, 7.75], [1.56, 2.26, 7.9], [4.66, 6.6, 7.91], [2.48, 7.08, 7.8], [-3.74, 10.77, 8.09], [-1.24, 4.23, 8.06], [-10.09, 8.77, 8.12], [1.75, 5.41, 9.22], [5.31, 7.93, 9.43], [-7.05, 9.6, 9.51], [-8.29, 14.04, 9.49], [-7.91, 11.79, 9.6], [-1.75, 7.35, 9.51], [-5.69, 12.17, 9.73], [2.13, 3.16, 9.8], [-0.47, 5.47, 9.74], [-4.81, 10.03, 9.83], [-0.74, 8.64, 11.14], [4.43, 6.73, 11.27], [2.1, 6.54, 11.22], [-0.47, 2.34, 11.4], [-1.54, 4.38, 11.48], [-7.74, 8.75, 11.49], [-5.71, 15.17, 11.54], [-8.28, 10.97, 11.72], [-10.62, 10.79, 11.71], [-5.44, 8.83, 11.8], [-1.35, 7.52, 13.08], [-5.7, 12.02, 13.15], [-8.27, 14.39, 13.16], [-0.49, 5.32, 13.25], [1.74, 5.74, 13.32], [-4.45, 10.12, 13.32], [2.08, 3.5, 13.39], [0.86, 7.94, 13.47], [-11.52, 9.57, 13.48], [-7.93, 12.17, 13.56], [3.95, 8.74, 14.89], [-4.83, 13.26, 14.98], [-2.35, 6.8, 14.99], [-8.54, 10.62, 15.12], [-7.73, 15.31, 15.21], [1.55, 2.19, 15.21], [-0.74, 2.5, 15.31], [2.35, 6.32, 15.44], [1.74, 8.61, 15.45], [-7.04, 13.13, 15.53], [-4.45, 9.71, 16.87], [2.24, 3.55, 16.94], [-0.86, 5.19, 16.95], [-11.36, 9.63, 17.04], [-1.74, 7.38, 17.11], [-7.93, 11.76, 17.11], [0.49, 7.81, 17.18], [5.18, 7.49, 17.26], [-6.68, 9.86, 17.27], [1.35, 5.61, 17.34], [-6.93, 13.05, 18.68], [1.35, 2.32, 18.76], [-4.1, 10.89, 18.78], [2.6, 6.7, 18.91], [-7.73, 8.75, 19.0], [-1.55, 4.38, 19.0], [-8.79, 10.8, 19.1], [-2.08, 6.61, 19.23], [-7.54, 15.18, 19.24], [0.74, 4.45, 19.32], [-7.55, 11.9, 20.63], [0.47, 7.67, 20.72], [-11.36, 10.01, 20.72], [-6.68, 9.7, 20.82], [-4.46, 10.09, 20.81], [1.75, 5.74, 20.82], [5.19, 7.89, 20.93], [-5.31, 12.29, 20.99], [-8.43, 13.96, 20.98], [-1.78, 7.81, 21.06], [0.92, 4.33, 22.44], [-7.97, 8.89, 22.52], [-8.61, 11.12, 22.49], [-5.44, 15.01, 22.69], [-10.83, 10.91, 22.69], [4.59, 6.54, 22.73], [2.34, 6.96, 22.8], [-3.78, 10.52, 22.94], [-1.38, 4.23, 22.95], [-10.21, 8.72, 23.08], [1.76, 5.36, 24.26], [5.29, 7.98, 24.44], [-7.07, 9.6, 24.45], [-8.49, 13.75, 24.01], [-7.86, 11.8, 24.53], [-1.73, 7.31, 24.51], [-5.77, 11.95, 24.14], [2.1, 3.08, 24.93], [-0.45, 5.61, 24.63], [-4.96, 10.03, 24.66], [-2.22, 13.05, 7.52], [1.25, 8.96, 7.72], [0.76, 11.08, 7.59], [-2.57, 5.98, 7.75], [-1.53, 11.01, 7.9], [-4.62, 6.6, 7.91], [-6.8, 7.08, 7.8], [-0.64, 2.02, 8.09], [-4.33, 12.98, 8.06], [-0.81, 8.77, 8.12], [-7.53, 5.41, 9.22], [-3.97, 7.93, 9.43], [2.23, 9.6, 9.51], [-5.19, 5.29, 9.49], [1.38, 11.79, 9.6], [-4.84, 16.1, 9.51], [-2.6, 3.42, 9.73], [-0.96, 11.91, 9.8], [-3.56, 14.22, 9.74], [-1.72, 1.28, 9.83], [-10.02, 8.64, 11.14], [-4.85, 6.73, 11.27], [-7.18, 6.54, 11.22], [-3.56, 11.09, 11.4], [-4.63, 13.13, 11.48], [1.54, 8.75, 11.49], [-2.62, 6.42, 11.54], [1.0, 10.97, 11.72], [-1.34, 10.79, 11.71], [3.84, 8.83, 11.8], [-10.63, 7.52, 13.08], [-2.6, 3.27, 13.15], [-5.18, 5.64, 13.16], [-3.58, 14.07, 13.25], [-7.54, 5.74, 13.32], [-1.35, 1.37, 13.32], [-1.01, 12.25, 13.39], [-8.43, 7.94, 13.47], [-2.24, 9.57, 13.48], [-4.83, 3.42, 13.56], [-5.33, 8.74, 14.89], [-1.74, 4.51, 14.98], [-5.45, 15.55, 14.99], [0.74, 10.62, 15.12], [-4.64, 6.56, 15.21], [-1.55, 10.94, 15.21], [-3.83, 11.25, 15.31], [-6.93, 6.32, 15.44], [-7.54, 8.61, 15.45], [-3.95, 4.38, 15.53], [-1.35, 0.96, 16.87], [-0.86, 12.3, 16.94], [-3.95, 13.94, 16.95], [-2.08, 9.63, 17.04], [-4.83, 16.13, 17.11], [1.35, 11.76, 17.11], [-8.79, 7.81, 17.18], [-4.1, 7.49, 17.26], [2.6, 9.86, 17.27], [-7.93, 5.61, 17.34], [-3.83, 4.3, 18.68], [-1.74, 11.07, 18.76], [-1.01, 2.14, 18.78], [-6.68, 6.7, 18.91], [1.55, 8.75, 19.0], [-4.64, 13.13, 19.0], [0.49, 10.8, 19.1], [-5.18, 15.36, 19.23], [-4.45, 6.43, 19.24], [-2.35, 13.2, 19.32], [-4.44, 3.14, 20.65], [-8.83, 7.66, 20.7], [-2.09, 10.0, 20.7], [2.6, 9.69, 20.83], [-1.36, 1.36, 20.83], [-7.56, 5.77, 20.83], [-4.11, 7.88, 20.92], [-2.2, 3.56, 21.0], [-5.34, 5.2, 21.0], [-4.86, 16.55, 21.06], [-2.27, 13.14, 22.45], [1.27, 8.87, 22.47], [0.7, 11.07, 22.5], [-2.44, 6.28, 22.69], [-1.56, 10.92, 22.75], [-4.73, 6.53, 22.67], [-6.96, 6.92, 22.77], [-0.66, 1.9, 22.94], [-4.48, 12.99, 22.87], [-0.92, 8.71, 23.06], [-1.31, 14.05, 24.29], [-4.01, 7.78, 24.95], [2.08, 9.5, 24.81], [-5.37, 5.09, 24.05], [1.28, 11.86, 24.57], [-4.99, 16.18, 24.52], [-2.81, 3.08, 24.03], [-0.99, 11.9, 24.66], [-3.68, 14.27, 25.05], [4.37, 10.0, 24.64], [-3.61, 14.67, 48.48], [-0.66, 12.46, 48.32], [-7.81, 5.55, 47.57], [-4.72, 16.43, 47.38], [-6.7, 6.97, 46.26], [-4.25, 13.79, 46.34], [-7.4, 9.29, 46.19], [-3.63, 11.43, 46.02], [-7.52, 6.06, 44.22], [-10.46, 8.12, 44.19], [-3.7, 14.7, 44.18], [-0.46, 12.53, 44.12], [-3.55, 11.45, 42.26], [-6.79, 7.03, 42.19], [-7.37, 9.19, 42.18], [-4.42, 13.7, 42.15], [-0.56, 12.49, 40.32], [-10.57, 8.18, 40.29], [-7.48, 5.99, 40.16], [-3.65, 14.68, 40.13], [-7.52, 9.32, 38.3], [-4.27, 13.57, 38.27], [-3.7, 11.41, 38.27], [-6.64, 7.07, 38.19], [-3.55, 14.73, 36.34], [-0.6, 12.5, 36.27], [-7.37, 5.91, 36.26], [-10.61, 8.23, 36.23], [-6.74, 7.02, 34.41], [-4.38, 13.65, 34.38], [-7.48, 9.27, 34.25], [-3.65, 11.4, 34.21], [-7.52, 6.04, 32.39], [-10.46, 8.1, 32.36], [-3.7, 14.69, 32.35], [-0.45, 12.54, 32.28], [-3.54, 11.47, 30.47], [-6.72, 7.08, 30.45], [-7.38, 9.21, 30.32], [-4.43, 13.73, 30.29], [-0.49, 12.49, 28.53], [-10.58, 8.11, 28.6], [-7.4, 5.98, 28.52], [-3.55, 14.68, 28.34], [-7.52, 9.25, 26.39], [-4.27, 13.61, 26.47], [-3.6, 11.46, 26.67], [-6.72, 6.98, 26.5], [2.58, 10.29, 48.48], [5.53, 8.08, 48.32], [-1.63, 1.18, 47.57], [1.46, 12.05, 47.38], [-0.51, 2.6, 46.26], [1.94, 9.42, 46.34], [-1.21, 4.91, 46.19], [2.56, 7.06, 46.02], [-1.33, 1.68, 44.22], [-4.27, 3.75, 44.19], [2.49, 10.33, 44.18], [5.73, 8.16, 44.12], [2.64, 7.08, 42.26], [-0.6, 2.66, 42.19], [-1.18, 4.82, 42.18], [1.76, 9.32, 42.15], [5.63, 8.11, 40.32], [-4.38, 3.81, 40.29], [-1.29, 1.62, 40.16], [2.54, 10.3, 40.13], [-1.33, 4.95, 38.3], [1.91, 9.19, 38.27], [2.49, 7.04, 38.27], [-0.45, 2.7, 38.19], [2.64, 10.36, 36.34], [5.59, 8.13, 36.27], [-1.18, 1.54, 36.26], [-4.42, 3.86, 36.23], [-0.56, 2.65, 34.41], [1.81, 9.27, 34.38], [-1.29, 4.9, 34.25], [2.54, 7.02, 34.21], [-1.33, 1.67, 32.39], [-4.27, 3.73, 32.36], [2.49, 10.32, 32.35], [5.73, 8.17, 32.28], [2.65, 7.11, 30.45], [-0.55, 2.66, 30.41], [-1.18, 4.8, 30.36], [1.86, 9.45, 30.17], [5.63, 8.13, 28.52], [-4.32, 3.84, 28.43], [-1.44, 1.55, 28.53], [2.45, 10.29, 28.0], [-1.08, 5.02, 26.45], [1.64, 8.94, 26.31], [2.53, 6.92, 26.6], [-0.53, 2.69, 26.63], [-3.61, 8.11, 48.48], [-0.66, 5.9, 48.32], [-1.63, 7.74, 47.57], [-4.72, 9.87, 47.38], [-0.51, 9.16, 46.26], [-4.25, 7.23, 46.34], [-1.21, 11.48, 46.19], [-3.63, 4.87, 46.02], [-1.33, 8.24, 44.22], [-4.27, 10.31, 44.19], [-3.7, 8.14, 44.18], [-0.46, 5.97, 44.12], [-3.55, 4.89, 42.26], [-0.6, 9.22, 42.19], [-1.18, 11.38, 42.18], [-4.42, 7.14, 42.15], [-0.56, 5.93, 40.32], [-4.38, 10.37, 40.29], [-1.29, 8.18, 40.16], [-3.65, 8.12, 40.13], [-1.33, 11.51, 38.3], [-4.27, 7.01, 38.27], [-3.7, 4.85, 38.27], [-0.45, 9.26, 38.19], [-3.55, 8.17, 36.34], [-0.6, 5.94, 36.27], [-1.18, 8.1, 36.26], [-4.42, 10.42, 36.23], [-0.56, 9.21, 34.41], [-4.38, 7.09, 34.38], [-1.29, 11.46, 34.25], [-3.65, 4.83, 34.21], [-1.33, 8.23, 32.39], [-4.27, 10.29, 32.36], [-3.7, 8.13, 32.35], [-0.45, 5.98, 32.28], [-3.54, 4.89, 30.43], [-0.51, 9.23, 30.42], [-1.17, 11.36, 30.35], [-4.36, 7.18, 30.26], [-0.52, 5.95, 28.57], [-4.47, 10.34, 28.59], [-1.36, 8.15, 28.52], [-3.69, 8.14, 28.22], [-1.19, 11.45, 26.56], [-4.47, 7.03, 26.37], [-3.49, 4.99, 26.51], [-0.6, 9.1, 26.48], [2.58, 3.73, 48.48], [-6.85, 10.27, 48.32], [-7.81, 12.11, 47.57], [1.46, 5.49, 47.38], [-6.7, 13.54, 46.26], [1.94, 2.85, 46.34], [4.97, 7.1, 46.19], [-9.82, 9.25, 46.02], [-7.52, 12.62, 44.22], [1.91, 5.93, 44.19], [2.49, 3.76, 44.18], [-6.65, 10.35, 44.12], [-9.74, 9.27, 42.26], [-6.79, 13.6, 42.19], [-7.37, 15.76, 42.18], [1.76, 2.76, 42.15], [-6.74, 10.3, 40.32], [1.81, 5.99, 40.29], [-7.48, 12.55, 40.16], [2.54, 3.74, 40.13], [4.85, 7.14, 38.3], [-10.46, 11.38, 38.27], [-9.88, 9.22, 38.27], [-6.64, 13.64, 38.19], [2.64, 3.8, 36.34], [-6.79, 10.31, 36.27], [-7.37, 12.47, 36.26], [1.76, 6.04, 36.23], [-6.74, 13.58, 34.41], [1.81, 2.71, 34.38], [4.9, 7.09, 34.25], [-9.84, 9.21, 34.21], [-7.52, 12.6, 32.39], [1.91, 5.91, 32.36], [2.49, 3.75, 32.35], [-6.64, 10.36, 32.28], [-9.74, 9.31, 30.47], [-6.78, 13.59, 30.39], [-7.37, 15.74, 30.34], [1.8, 2.88, 30.22], [-6.8, 10.32, 28.44], [1.82, 5.82, 28.64], [-7.36, 12.64, 28.29], [-9.73, 12.41, 28.15], [4.89, 7.28, 26.37], [1.7, 2.51, 26.42], [-9.92, 9.13, 26.53], [-6.52, 13.82, 26.43]], "relaxed_positions_A": [[0.88, 4.3, 7.52], [-8.03, 8.96, 7.72], [-8.52, 11.08, 7.59], [-5.66, 14.73, 7.75], [1.56, 2.26, 7.9], [4.66, 6.6, 7.91], [2.48, 7.08, 7.8], [-3.74, 10.77, 8.09], [-1.24, 4.23, 8.06], [-10.09, 8.77, 8.12], [1.75, 5.41, 9.22], [5.31, 7.93, 9.43], [-7.05, 9.6, 9.51], [-8.29, 14.04, 9.49], [-7.91, 11.79, 9.6], [-1.75, 7.35, 9.51], [-5.69, 12.17, 9.73], [2.13, 3.16, 9.8], [-0.47, 5.47, 9.74], [-4.81, 10.03, 9.83], [-0.74, 8.64, 11.14], [4.43, 6.73, 11.27], [2.1, 6.54, 11.22], [-0.47, 2.34, 11.4], [-1.54, 4.38, 11.48], [-7.74, 8.75, 11.49], [-5.71, 15.17, 11.54], [-8.28, 10.97, 11.72], [-10.62, 10.79, 11.71], [-5.44, 8.83, 11.8], [-1.35, 7.52, 13.08], [-5.7, 12.02, 13.15], [-8.27, 14.39, 13.16], [-0.49, 5.32, 13.25], [1.74, 5.74, 13.32], [-4.45, 10.12, 13.32], [2.08, 3.5, 13.39], [0.86, 7.94, 13.47], [-11.52, 9.57, 13.48], [-7.93, 12.17, 13.56], [3.95, 8.74, 14.89], [-4.83, 13.26, 14.98], [-2.35, 6.8, 14.99], [-8.54, 10.62, 15.12], [-7.73, 15.31, 15.21], [1.55, 2.19, 15.21], [-0.74, 2.5, 15.31], [2.35, 6.32, 15.44], [1.74, 8.61, 15.45], [-7.04, 13.13, 15.53], [-4.45, 9.71, 16.87], [2.24, 3.55, 16.94], [-0.86, 5.19, 16.95], [-11.36, 9.63, 17.04], [-1.74, 7.38, 17.11], [-7.93, 11.76, 17.11], [0.49, 7.81, 17.18], [5.18, 7.49, 17.26], [-6.68, 9.86, 17.27], [1.35, 5.61, 17.34], [-6.93, 13.05, 18.68], [1.35, 2.32, 18.76], [-4.1, 10.89, 18.78], [2.6, 6.7, 18.91], [-7.73, 8.75, 19.0], [-1.55, 4.38, 19.0], [-8.79, 10.8, 19.1], [-2.08, 6.61, 19.23], [-7.54, 15.18, 19.24], [0.74, 4.45, 19.32], [-7.56, 11.89, 20.7], [0.48, 7.67, 20.76], [-11.35, 10.03, 20.77], [-6.69, 9.69, 20.85], [-4.46, 10.09, 20.87], [1.74, 5.74, 20.89], [5.19, 7.88, 20.95], [-5.32, 12.3, 21.03], [-8.44, 13.96, 21.01], [-1.78, 7.79, 21.13], [0.89, 4.34, 22.51], [-7.97, 8.89, 22.6], [-8.59, 11.12, 22.58], [-5.43, 15.02, 22.76], [-10.83, 10.92, 22.79], [4.6, 6.55, 22.81], [2.34, 6.95, 22.87], [-3.81, 10.47, 23.01], [-1.41, 4.22, 23.06], [-10.2, 8.71, 23.15], [1.76, 5.37, 24.38], [5.29, 7.94, 24.56], [-7.09, 9.56, 24.57], [-8.5, 13.69, 24.01], [-7.87, 11.77, 24.72], [-1.74, 7.33, 24.66], [-5.78, 11.91, 24.25], [2.06, 3.1, 25.04], [-0.48, 5.6, 24.74], [-4.96, 9.98, 24.81], [-2.22, 13.05, 7.52], [1.25, 8.96, 7.72], [0.76, 11.08, 7.59], [-2.57, 5.98, 7.75], [-1.53, 11.01, 7.9], [-4.62, 6.6, 7.91], [-6.8, 7.08, 7.8], [-0.64, 2.02, 8.09], [-4.33, 12.98, 8.06], [-0.81, 8.77, 8.12], [-7.53, 5.41, 9.22], [-3.97, 7.93, 9.43], [2.23, 9.6, 9.51], [-5.19, 5.29, 9.49], [1.38, 11.79, 9.6], [-4.84, 16.1, 9.51], [-2.6, 3.42, 9.73], [-0.96, 11.91, 9.8], [-3.56, 14.22, 9.74], [-1.72, 1.28, 9.83], [-10.02, 8.64, 11.14], [-4.85, 6.73, 11.27], [-7.18, 6.54, 11.22], [-3.56, 11.09, 11.4], [-4.63, 13.13, 11.48], [1.54, 8.75, 11.49], [-2.62, 6.42, 11.54], [1.0, 10.97, 11.72], [-1.34, 10.79, 11.71], [3.84, 8.83, 11.8], [-10.63, 7.52, 13.08], [-2.6, 3.27, 13.15], [-5.18, 5.64, 13.16], [-3.58, 14.07, 13.25], [-7.54, 5.74, 13.32], [-1.35, 1.37, 13.32], [-1.01, 12.25, 13.39], [-8.43, 7.94, 13.47], [-2.24, 9.57, 13.48], [-4.83, 3.42, 13.56], [-5.33, 8.74, 14.89], [-1.74, 4.51, 14.98], [-5.45, 15.55, 14.99], [0.74, 10.62, 15.12], [-4.64, 6.56, 15.21], [-1.55, 10.94, 15.21], [-3.83, 11.25, 15.31], [-6.93, 6.32, 15.44], [-7.54, 8.61, 15.45], [-3.95, 4.38, 15.53], [-1.35, 0.96, 16.87], [-0.86, 12.3, 16.94], [-3.95, 13.94, 16.95], [-2.08, 9.63, 17.04], [-4.83, 16.13, 17.11], [1.35, 11.76, 17.11], [-8.79, 7.81, 17.18], [-4.1, 7.49, 17.26], [2.6, 9.86, 17.27], [-7.93, 5.61, 17.34], [-3.83, 4.3, 18.68], [-1.74, 11.07, 18.76], [-1.01, 2.14, 18.78], [-6.68, 6.7, 18.91], [1.55, 8.75, 19.0], [-4.64, 13.13, 19.0], [0.49, 10.8, 19.1], [-5.18, 15.36, 19.23], [-4.45, 6.43, 19.24], [-2.35, 13.2, 19.32], [-4.44, 3.14, 20.72], [-8.82, 7.66, 20.72], [-2.09, 10.0, 20.73], [2.6, 9.69, 20.85], [-1.35, 1.37, 20.9], [-7.56, 5.76, 20.89], [-4.11, 7.87, 20.94], [-2.2, 3.58, 21.03], [-5.34, 5.22, 21.05], [-4.85, 16.55, 21.13], [-2.29, 13.13, 22.49], [1.29, 8.89, 22.56], [0.69, 11.09, 22.58], [-2.44, 6.29, 22.76], [-1.56, 10.92, 22.82], [-4.73, 6.54, 22.77], [-6.98, 6.9, 22.84], [-0.68, 1.86, 23.03], [-4.5, 12.97, 22.96], [-0.91, 8.7, 23.13], [-1.35, 14.05, 24.41], [-4.03, 7.72, 25.03], [2.04, 9.44, 24.89], [-5.4, 5.05, 24.12], [1.24, 11.83, 24.76], [-4.97, 16.17, 24.67], [-2.89, 3.0, 24.04], [-1.06, 11.89, 24.76], [-3.71, 14.24, 25.15], [4.34, 9.97, 24.79], [-3.59, 14.7, 48.59], [-0.65, 12.49, 48.44], [-7.8, 5.58, 47.69], [-4.71, 16.46, 47.5], [-6.69, 7.0, 46.37], [-4.23, 13.82, 46.46], [-7.39, 9.32, 46.31], [-3.62, 11.46, 46.13], [-7.5, 6.09, 44.34], [-10.45, 8.15, 44.31], [-3.68, 14.73, 44.3], [-0.44, 12.56, 44.24], [-3.53, 11.48, 42.38], [-6.77, 7.06, 42.3], [-7.35, 9.22, 42.3], [-4.41, 13.73, 42.27], [-0.54, 12.52, 40.44], [-10.55, 8.21, 40.41], [-7.46, 6.02, 40.28], [-3.63, 14.71, 40.25], [-7.5, 9.35, 38.42], [-4.26, 13.6, 38.39], [-3.68, 11.44, 38.38], [-6.63, 7.1, 38.31], [-3.53, 14.76, 36.46], [-0.58, 12.53, 36.39], [-7.35, 5.94, 36.38], [-10.6, 8.26, 36.35], [-6.73, 7.05, 34.53], [-4.37, 13.68, 34.5], [-7.46, 9.3, 34.36], [-3.63, 11.43, 34.33], [-7.5, 6.07, 32.5], [-10.45, 8.13, 32.47], [-3.68, 14.72, 32.47], [-0.44, 12.57, 32.4], [-3.53, 11.49, 30.57], [-6.7, 7.09, 30.55], [-7.36, 9.22, 30.45], [-4.41, 13.73, 30.43], [-0.47, 12.53, 28.65], [-10.58, 8.16, 28.68], [-7.45, 6.0, 28.64], [-3.58, 14.7, 28.44], [-7.47, 9.25, 26.55], [-4.29, 13.61, 26.59], [-3.62, 11.47, 26.8], [-6.73, 6.97, 26.62], [2.59, 10.32, 48.59], [5.54, 8.11, 48.44], [-1.61, 1.21, 47.69], [1.48, 12.08, 47.5], [-0.5, 2.63, 46.37], [1.96, 9.44, 46.46], [-1.2, 4.94, 46.31], [2.57, 7.09, 46.13], [-1.31, 1.71, 44.34], [-4.26, 3.77, 44.31], [2.5, 10.36, 44.3], [5.74, 8.19, 44.24], [2.66, 7.11, 42.38], [-0.58, 2.69, 42.3], [-1.16, 4.85, 42.3], [1.78, 9.35, 42.27], [5.65, 8.14, 40.44], [-4.37, 3.83, 40.41], [-1.27, 1.65, 40.28], [2.55, 10.33, 40.25], [-1.32, 4.98, 38.42], [1.93, 9.22, 38.39], [2.51, 7.06, 38.38], [-0.44, 2.73, 38.31], [2.66, 10.39, 36.46], [5.6, 8.16, 36.39], [-1.16, 1.57, 36.38], [-4.41, 3.88, 36.35], [-0.54, 2.67, 34.53], [1.82, 9.3, 34.5], [-1.27, 4.93, 34.36], [2.55, 7.05, 34.33], [-1.32, 1.7, 32.5], [-4.26, 3.75, 32.47], [2.51, 10.35, 32.47], [5.75, 8.2, 32.4], [2.66, 7.14, 30.56], [-0.55, 2.68, 30.52], [-1.16, 4.83, 30.49], [1.87, 9.45, 30.3], [5.62, 8.17, 28.62], [-4.29, 3.85, 28.55], [-1.46, 1.58, 28.65], [2.44, 10.29, 28.08], [-1.04, 5.03, 26.6], [1.63, 8.94, 26.42], [2.54, 6.92, 26.71], [-0.54, 2.7, 26.74], [-3.59, 8.13, 48.59], [-0.65, 5.93, 48.44], [-1.61, 7.77, 47.69], [-4.71, 9.9, 47.5], [-0.5, 9.19, 46.37], [-4.23, 7.26, 46.46], [-1.2, 11.5, 46.31], [-3.62, 4.9, 46.13], [-1.31, 8.27, 44.34], [-4.26, 10.34, 44.31], [-3.68, 8.17, 44.3], [-0.44, 6.0, 44.24], [-3.53, 4.92, 42.38], [-0.58, 9.25, 42.3], [-1.16, 11.41, 42.3], [-4.41, 7.17, 42.27], [-0.54, 5.96, 40.44], [-4.37, 10.4, 40.41], [-1.27, 8.21, 40.28], [-3.63, 8.14, 40.25], [-1.32, 11.54, 38.42], [-4.26, 7.04, 38.39], [-3.68, 4.88, 38.38], [-0.44, 9.29, 38.31], [-3.53, 8.2, 36.46], [-0.58, 5.97, 36.39], [-1.16, 8.13, 36.38], [-4.41, 10.45, 36.35], [-0.54, 9.24, 34.53], [-4.37, 7.12, 34.5], [-1.27, 11.49, 34.36], [-3.63, 4.86, 34.33], [-1.32, 8.26, 32.5], [-4.26, 10.32, 32.47], [-3.68, 8.16, 32.47], [-0.44, 6.01, 32.4], [-3.52, 4.92, 30.54], [-0.51, 9.24, 30.52], [-1.14, 11.38, 30.48], [-4.34, 7.19, 30.38], [-0.5, 5.99, 28.68], [-4.44, 10.33, 28.73], [-1.36, 8.19, 28.6], [-3.69, 8.13, 28.3], [-1.22, 11.54, 26.69], [-4.48, 7.0, 26.48], [-3.48, 4.98, 26.61], [-0.6, 9.16, 26.58], [2.59, 3.76, 48.59], [-6.83, 10.3, 48.44], [-7.8, 12.14, 47.69], [1.48, 5.52, 47.5], [-6.69, 13.57, 46.37], [1.96, 2.88, 46.46], [4.99, 7.13, 46.31], [-9.8, 9.27, 46.13], [-7.5, 12.65, 44.34], [1.93, 5.96, 44.31], [2.5, 3.79, 44.3], [-6.63, 10.37, 44.24], [-9.72, 9.29, 42.38], [-6.77, 13.63, 42.3], [-7.35, 15.78, 42.3], [1.78, 2.79, 42.27], [-6.73, 10.33, 40.44], [1.82, 6.02, 40.41], [-7.46, 12.58, 40.28], [2.55, 3.77, 40.25], [4.87, 7.16, 38.42], [-10.45, 11.41, 38.39], [-9.87, 9.25, 38.38], [-6.63, 13.67, 38.31], [2.66, 3.83, 36.46], [-6.77, 10.34, 36.39], [-7.35, 12.5, 36.38], [1.78, 6.07, 36.35], [-6.73, 13.61, 34.53], [1.82, 2.74, 34.5], [4.91, 7.11, 34.36], [-9.82, 9.24, 34.33], [-7.5, 12.63, 32.5], [1.93, 5.94, 32.47], [2.51, 3.78, 32.47], [-6.63, 10.38, 32.4], [-9.73, 9.32, 30.56], [-6.76, 13.6, 30.49], [-7.35, 15.76, 30.47], [1.81, 2.85, 30.37], [-6.78, 10.35, 28.55], [1.84, 5.86, 28.75], [-7.4, 12.66, 28.4], [-9.76, 12.42, 28.28], [4.9, 7.3, 26.51], [1.68, 2.54, 26.54], [-9.9, 9.18, 26.63], [-6.55, 13.82, 26.53]], "largest_force_eV_per_A": 0.059}, "run_times": ["structure search with the learned potential PET-MAD and D3 (392 atoms): 1,449 s on 16 vCPUs (AMD EPYC).", "r²SCAN+rVV10 potentials and edges of a bulk crystal in our DFT code (40 atoms): 15 s on 16 vCPUs (AMD EPYC).", "HSE06 band edges of a bulk crystal in our DFT code (40 atoms): 206 s on 60 vCPUs (AMD EPYC).", "r²SCAN+rVV10 potentials and edges of a bulk crystal in our DFT code (12 atoms): 14 s on 16 vCPUs (AMD EPYC).", "HSE06 band edges of a bulk crystal in our DFT code (12 atoms): 31 s on 16 vCPUs (AMD EPYC).", "r²SCAN+rVV10 relaxation of a slab in our DFT code, 5 runs (392 atoms): 9,178 to 19,524 s each on 60 vCPUs (Intel Xeon).", "r²SCAN+rVV10 single point of a slab in our DFT code, 2 runs (392 atoms): 3,945 to 6,125 s each on 60 vCPUs (Intel Xeon).", "r²SCAN+rVV10 relaxation of a slab in our DFT code, 2 runs (200 atoms): 2,649 to 3,365 s each on 16 vCPUs (Intel Xeon).", "r²SCAN+rVV10 single point of a slab in our DFT code, 2 runs (200 atoms): 705 to 724 s each on 16 vCPUs (Intel Xeon).", "r²SCAN+rVV10 relaxation of a slab in our DFT code (192 atoms): 1,102 s on 16 vCPUs (Intel Xeon).", "r²SCAN+rVV10 single point of a slab in our DFT code (192 atoms): 552 s on 16 vCPUs (Intel Xeon)."]}